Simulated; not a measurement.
{"film": "amorphous In–Ga–Zn oxide (In:Ga:Zn = 4:1:1)", "defect": "one F in place of an O", "series": "F atoms in place of O in amorphous In–Ga–Zn oxide (In:Ga:Zn = 4:1:1), from site to site", "method": "Plane-wave PAW DFT in our DFT code, at the one k-point (¼, ¼, ¼) and at the film's own fixed lattice. r²SCAN found the structures, with the middle of a smooth cutoff at 330 eV in the searches and then at 540 eV. HSE06, DD-PBE0 and HISS are single points at those structures, at 510 eV. DD-PBE0 has 1/ε∞ = 0.257 of exact exchange, by the film's calculated ε∞, and HISS is a double range-separated hybrid. An even number of electrons was relaxed without spin, and then tested for a lower magnetic state in r²SCAN, but not in the hybrids. \"HSE06, relaxed\" is no single point, but has each structure converged again in HSE06. At each charge DFT relaxed starting structures about the site. Where a first round of those gave a form of the wanted sort, with an even number of electrons, a learned potential proposed more. The lowest form of that sort was taken, which needn't be the lowest in the cell. Where hops were searched, it then settled, step by step, into any lower minimum that it reaches with its charge kept, either over less than 0.2 eV or, if that minimum is no hop away, by a way no higher than its lowest hop. The film wasn't annealed about it. At +1 it's the ion F⁻ at the chosen O's site, or within 2.5 Å of it. At −1, r²SCAN searched for a form that traps two further electrons on metals, of which one lies within 4.2 Å of that site or of the ion. Where there is none, or the level (+1/−1) lies over the conduction edge, it's a shallow donor as far as this search shows, and any such trap is at most metastable. Its starts had the ion at or beside its site, so that form and level are for an ion that has had no time to diffuse away. Parting into a neutral vacancy and a distant ion is often lower, and is estimated apart, where both were calculated. That adds the vacancy's formation energy to that of the added ion that is its cell's lowest in r²SCAN, with no interaction or barrier. Charge 0 wasn't searched, since all three traps of one electron that we tested gave it to the band in a larger cell. A hop moves the defect by over 1.5 Å, or changes which anions are bonded to each other. It keeps its charge all the way, and in r²SCAN has a barrier back of at least 0.15 eV. Ways on which the charge leaves for a band weren't aimed at, and don't count. A move of under 2.5 Å counts only if the ion both loses a metal and gains one. Changing places with an O was hardly searched. A hop may only cross the void that it's in, and leaving that can take several times as much, so the lowest doesn't show how mobile it is. Its hops were aimed at places between the film's atoms. Most leave its own site vacant, though an O may move in. Those by way of a second vacancy, which may be far lower, weren't searched. A hop's barrier is r²SCAN's highest saddle over the start, with no zero-point energy or correction for images. Where it has several, those within 0.1 eV of that one were tested too, and some lower ones, as where its prefactor is large. Its rate adds the waiting time over any of them that lengthens the wait by a quarter or more in some method. An untested one may still be the slowest. A rate is along that one way, and counts no time in any minimum but the start. A hop's end may fall further. A single hop may be undone, so these aren't the activation energies of diffusion. Climbing-image nudged elastic bands (NEBs) ran towards the likeliest neighbouring minima. A saddle was sought at each hump, and any that converged was relaxed down both sides, until saddles, or NEBs with no hump, joined the two ends, or a few rounds had run. The lowest hops found are given, with each sort of end in turn. Rates are from harmonic transition-state theory with quantum modes and no thermal expansion, times Skodje and Truhlar's tunnelling factor for a parabolic barrier. A prefactor is one saddle's rate divided by exp(−barrier/kT), so it includes the zero-point energy, which the barrier leaves out. Every method's rate has r²SCAN's prefactor, in which any other mode within 15 cm⁻¹ of zero counts as 15. The modes are the whole cell's, at the lower cutoff. Structures and charges are r²SCAN's. A way that was still unjoined after a few rounds of NEBs was dropped, unless those put it under every joined hop, in which case more were run. In, Ga and Zn count as bonded to O, F or N within 2.65, 2.35 and 2.5 Å, and to Cl within 0.35 more. Two anions are bonded within 2.1 Å, or 2.3 with Cl. A metal's count of O leaves out an added O₂. Its bond to O is broken or made if it passes that length by 0.15 Å on both sides.", "film's_making": "The film is modelled by 7 cubic, periodic and stoichiometric cells of 174 atoms, with no surface and no hydrogen of their own. A learned potential cooled each from a melt, at 10 K/ps from 1,900 to 700 K, at no pressure. 1 more of this film's cells was dropped for beginning to crystallise. r²SCAN relaxed the cells to zero pressure, though a cube keeps a shear stress of about 1 GPa, and aged them: it put a vacancy (neutral, and +2) or a proton at each O, or a hydride beside each metal atom, relaxed, undid that and relaxed again, and kept any form that was over 0.04 eV lower with no O–O or metal–metal bond. A wider search can still find lower ones. A sputtered or ALD film isn't made so, and its structure may differ.", "known_errors": "At 14 sites of seven such defects in two compositions, r²SCAN's search was repeated with about twice the starts and paths. Two, of F and Cl in an O's place, found lower starts and hadn't ended. Of the others' 14 lowest barriers, eight stayed within 0.05 eV, and six fell, by 3 to 23%, so a lower hop is often missed. Converged again in cells four times as large, in r²SCAN at the lower cutoff, 13 barriers moved by 0.06 eV (root mean square; 4% of their mean), and one of them by about 20%. Another, which moves 26 atoms, didn't converge there. At the same structures, 94 r²SCAN barriers, none of them O₂'s, differed in VASP by 0.05 eV (root mean square; 4% of their mean), and the oxide ion's by 9%. Against the RPA at the same structures, 131 barriers of F, Cl, N₂ and the oxide ion differed by 8% in r²SCAN, 4% in HSE06, 5% in DD-PBE0 and 14% in HISS (root mean squares, over their mean of 1.3 eV). These defects' prefactors weren't tested, and nor was the harmonic approximation.", "lab_check": "We know of no measured barrier or rate that is surely this defect's, so these values are unchecked.", "cell": {"atoms": "In48 Ga12 Zn12 O102", "side_Å": 13.17, "film's_density_g/cm³": 6.37}, "site": "cell 6, site 86 (In3Zn), an O that was chosen at random, apart from its cell's others", "charges": [{"charge": "+1", "start": {"it_is": "a fluoride ion", "its_anions": [{"atom": "F", "its_metals_(and_how_many_O_each_has)": "In at 2.26 Å (4 O), In at 2.26 Å (5 O), Zn at 2.32 Å (3 O)", "Bader_charge_e": -0.8}]}, "search": "18 relaxations at neighbouring places, 24 NEBs and 21 saddles, some of which may be the same", "hops": [{"hop": "F moves to another place", "its_move_Å": 4.18, "its_metals": {"kept": "In", "lost": "InZn", "gained": "In"}, "from_its_site_at_the_start_and_the_end_Å": [0.1, 4.2], "an_O_ends_within_1_Å_of_where_it_was": false, "saddles_on_the_way": 4, "film's_change": {"furthest_move": "F by 4.18 Å", "move_over_0.5_Å": "1 F, 2 O, 1 Zn and 1 In", "bonds_broken": "1 In–O and 1 Zn–O", "bonds_made": "1 In–O and 2 Zn–O"}, "saddle": {"its_unstable_mode_moves_most": "F", "its_anions": [{"atom": "F", "its_metals_(and_how_many_O_each_has)": "In at 2.12 Å (4 O), In at 2.41 Å (6 O), In at 2.54 Å (5 O)", "Bader_charge_e": -0.81}], "atoms_within_3.5_Å_of_the_moving_F_xyz": "F 0.00 0.00 0.00; In -2.01 -0.54 0.37; In 2.26 -0.84 -0.17; O 1.62 0.88 -1.61; In -0.15 0.48 -2.49; O -2.09 0.50 -1.44; O 1.66 -0.79 1.90; O -1.14 -2.07 1.48; O -1.79 0.54 2.13; O 1.11 -2.58 -0.52; O 0.93 2.63 1.24; In -0.26 -0.81 2.93; In 2.13 2.56 -0.48; O -0.80 -1.44 -2.93; In -0.97 2.53 2.20; Ga -0.04 -3.39 0.83", "imaginary_wavenumber_cm⁻¹": 47}, "end": {"it_is": "a fluoride ion", "its_anions": [{"atom": "F", "its_metals_(and_how_many_O_each_has)": "In at 2.13 Å (4 O), In at 2.36 Å (6 O)", "Bader_charge_e": -0.81}]}, "end_over_the_start_eV": {"r²SCAN": 2.03, "HSE06": 2.07, "DD-PBE0": 2.08, "HISS": 2.18, "HSE06, relaxed": 2.08}, "barrier_eV": {"r²SCAN": 2.21, "HSE06": 2.24, "DD-PBE0": 2.25, "HISS": 2.38, "HSE06, relaxed": 2.26}, "barrier's_range_across_methods": {"eV": 0.17, "percent_of_their_mean": 8}, "zero-point_change_eV": 0.01, "rates": {"100 °C": {"prefactor_THz": 1.7, "log10_of_the_rate_per_second": {"r²SCAN": -17.6, "HSE06": -18.0, "DD-PBE0": -18.2, "HISS": -19.9, "HSE06, relaxed": -18.2}, "range_in_decades": 2.3}, "250 °C": {"prefactor_THz": 1.8, "log10_of_the_rate_per_second": {"r²SCAN": -9.0, "HSE06": -9.3, "DD-PBE0": -9.4, "HISS": -10.6, "HSE06, relaxed": -9.5}, "range_in_decades": 1.6}, "400 °C": {"prefactor_THz": 1.9, "log10_of_the_rate_per_second": {"r²SCAN": -4.2, "HSE06": -4.5, "DD-PBE0": -4.6, "HISS": -5.5, "HSE06, relaxed": -4.6}, "range_in_decades": 1.3}}}], "barriers_of_the_other_hops_that_were_found,_in_r²SCAN_at_the_lower_cutoff_eV": [2.21, 2.79, 2.87, 2.91, 3.36, 3.54], "notes": ["r²SCAN's search also met a minimum 0.38 eV under the start, with the defect 3.0 Å away and 9 of the atoms moved by over 0.5 Å."]}], "note_on_the_runs": "A run of rough relaxations has up to four, with the time of all and the steps of the longest.", "run_times": ["rough r²SCAN relaxations of a search, in our DFT code, 5 runs (174 atoms): 649 to 1,732 s each on 4 vCPUs (AMD EPYC, Intel Xeon).", "rough r²SCAN bands, with their saddles and descents, in our DFT code, 24 runs (174 atoms): 274 to 6,803 s each on 4 vCPUs (AMD EPYC, Intel Xeon).", "r²SCAN saddle search and single point, in our DFT code (174 atoms): 343 s on 8 vCPUs (AMD EPYC).", "single points in HSE06, DD-PBE0, HISS, with the search for lower states, in our DFT code, 2 runs (174 atoms): 49 to 53 s each on one H100.", "HSE06 saddle search and single point, in our DFT code (174 atoms): 42 s on one H100.", "r²SCAN relaxation and single point, in our DFT code (174 atoms): 843 s on 8 vCPUs (Intel Xeon).", "HSE06 relaxation and single point, in our DFT code (174 atoms): 32 s on one H100.", "the whole cell's rough r²SCAN force constants, by finite differences, in our DFT code, 2 runs (174 atoms): 232 to 249 s each on one H100."]}